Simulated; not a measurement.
{"formula": "Fr2RaP2O6", "space_group": "R-3m", "property": "effective masses", "method": {"name": "r²SCAN without spin–orbit coupling or phonons, as the bare bands' conductivity masses, averaged over each edge's carriers at 300 K", "program": "The DFT code and BoltzTraP2 26.3.1", "known_error": "In our tests against HSE06 with spin–orbit coupling, r²SCAN's mean masses were 8% off for the electrons of 12 semiconductors and 13% off for the holes of nine, which were mostly too light."}, "notes": ["A carrier's mass is the harmonic mean over directions.", "The distance to the next band is the least at one k-point, among the states within 0.1 eV of the edge.", "Coordinates of k are in the reciprocal axes of the conventional cell.", "The remaining notes are on the crystal's structure and ground state.", "Nearly all the compounds of Fr and Ra from which the hull is built are copies of like elements' compounds, so a missing competing phase is likelier than usual.", "The gap in r²SCAN is typically 20 to 30% too narrow, by our tests."], "values": {"electron_mass_mₑ": 0.49, "electron_density_of_states_mass_mₑ": 0.48, "effective_density_of_conduction_states_at_300_K_per_cm3": 8.4e+18, "conduction_bottom_at": "Γ", "distance_to_the_next_conduction_band_eV": 1.28, "hole_mass_mₑ": 1.8, "hole_masses_by_direction_mₑ": {"in the ab plane": 2.1, "along c": 1.4}, "hole_density_of_states_mass_mₑ": 3.4, "effective_density_of_valence_states_at_300_K_per_cm3": 1.6e+20, "valence_top_at": "zone-boundary point k = (0.5, 0, 0.5)", "distance_to_the_next_valence_band_eV": 0.58}, "structure": {"cell": {"a": 6.471, "c": 18.497}, "sites": [["Fr", "6c", 0, 0, 0.2305], ["Ra", "3a", 0, 0, 0], ["P", "6c", 0, 0, 0.4406], ["O", "18h", 0.1313, 0.8687, 0.5834]], "relaxed_in": "r²SCAN", "starting_structure": "a guess, made by putting other elements into another crystal's structure, with its cell estimated from like compounds, by learned potentials and a fit to DFT's volumes"}, "ground_state": {"method": "r²SCAN", "program": "dft", "energy_above_hull_meV_per_atom": 10, "magnetic_order": "none"}, "run_times": {"this_property": ["r²SCAN single point with band energies (11 atoms, 50 k-points, bands at 32 k-points): 16 s on 4 vCPUs (Intel Xeon).", "r²SCAN single point with band energies, 4 runs (11 atoms, 50 k-points): from 12 s (bands at 126 k-points) to 28 s (bands at 320 k-points) on 16 vCPUs (Intel Xeon), summing to 70 s.", "BoltzTraP2, band interpolation and Boltzmann transport (11 atoms, 2 bands, 334 irreducible k-points): 3 s on 4 vCPUs (Intel Xeon).", "Together these used 20 vCPU-minutes."]}}